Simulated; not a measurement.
{"series": "Thermal ALD on Mo(111) from MoH2Cp2", "what_changes": "the co-reactant", "about": "These values are gathered from the members' own records, and the series may have further members that aren't given here. A pair of members is compared in the methods that have both. The methods disagree on it if two put it in opposite orders, each by more than any stated margin, and it's otherwise too close to tell if one is within that margin. Signs are counted likewise. A percentage is null where the mean size is within the margin. Agreement between methods doesn't show that they're right.", "quantities": [{"quantity": "the lowest temperature at which the film grows, limited or not, in K", "methods_and_checks": ["Our own mean-field simulations of thermal ALD on one face of the film, every 25 °C from 50 to 650 °C, with rate constants from plane-wave DFT: rev-vdW-DF2's structures and vibrations, and each functional's single points. Doses are 10 Pa of the precursor for 2 s and 100 Pa of each co-reactant for 10 s. optB88-vdW is close kin to rev-vdW-DF2, and RPBE has no dispersion, which can give a molecule a false barrier to landing. The model has only the film's own surface and buries free carbon only where a quantity says so, so it can miss the decomposition that ends a real window. It assumes that by-products never return, so that an uphill cycle can run, that a dose of Si or B limits itself, and that just one layer of a compound film can react in a cycle, and mixes freely. It also assumes that H and a co-reactant's own species don't crowd the precursor's, though in DFT's layers they do. Many windows rest on that, so a note gives rev-vdW-DF2's value with shared crowding where it differs. Each cycle has its own list of steps, whose choice can change a carbon-bearing precursor's growth hundreds of times, and decide whether there is any. A full layer can jam, since a step's products need their whole size in it, which can give a false lack of growth. Growth can be very sensitive to those sizes: making one residue 7% smaller cut one cycle's a hundredfold, and giving fragments that differ only in H their own sizes, in place of one, moved some onsets by over 200 K, in several functionals alike. Growth counts as the film's where it's near its composition, the precursor doesn't go on depositing with its residues, and no one foreign solid stays favoured, with over one atom a nm² of its foreign elements on the face, through all the doses (in unlimited growth, the precursor's) of the last cycle, or of most of the last ones where they swing. One usually is after some dose, so a real film may be impure. Growth doesn't count as self-limited where a longer dose of the precursor, or of a co-reactant with Al or Zn, was found to raise the deposit steeply, to several layers. All four functionals put every checked deposition from a halide, a carbonyl or RuO4 too far uphill, by about half of its enthalpy's mean size, so a lack of growth, or etching, may be false even where they agree. This model missed our pass mark against published processes (70% of each outcome right, and temperatures within 50 K, better than guessing their median and 75% in order). So did an earlier version, whose cases guided its changes. It ran at its own doses, on flat faces, and is fitted to no case, but wasn't built blind to any. Growth counted, self-limited or not, at any temperature that the paper tried, unless one foreign solid stayed favoured. The figures are rev-vdW-DF2's. Its new cases are too few for a pass. Of 6 processes that grew the metal, it grew it in 3, but all of those are just old cases with one more dose. In 6 that grew an oxide or a nitride, it grew no metal, but nothing else either. For 7 precursors, its temperatures of decomposition were a mean 219 K from the published ones (42% of the absolute temperature; +162 K with its sign), or 120 K (23%; +40 K) if their carbon can become graphite, against 85 K for guessing their median. Many of the published ones are only upper bounds, and one is disputed. On the old cases, which are no test of the changes, it grew the metal in 19 of the 24 that did (RPBE in 4, and rev-vdW-DF2 in 2 if every adsorbate crowds every other), and wrongly in 3 of the 11 that didn't. It was off by 78 K (16%; +58 K) in 18 lowest reported temperatures of growth, against 47 K for guessing, and by 267 K (50%; +255 K) in 8 of decomposition, or 126 K (24%; +37 K) with graphite, against 86 K. Temperatures outside 50 to 650 °C count as those ends, and without graphite 9 of the 15 precursors didn't decompose below 650 °C. Most of the processes that grew the metal burn the ligands of Ru, Rh or Ir, and none confirms the model's growth from a chloride, or of a silicide or an aluminide. The model also missed our pass mark on published processes for Co, Cu, Ni, Pt, W and four nitrides, with no silicide or aluminide among them. They were listed beforehand, but the model was then changed after runs on closely related cycles, and a few weren't calculated. In rev-vdW-DF2 it grew the metal in 13 of 15 that did (7 if every adsorbate crowds every other, and 4 in RPBE), though two of those were only a Cu precursor's own decomposition. The count stayed at 13 until more of nitrogen's steps were added, which made it 14, but that came after these results had been seen, so the gain is no test. It grew the metal in just 2 of 12 more that had been set aside as poorer tests. It grew a conducting nitride in 2 of 10 that did, and only from 450 °C. Of 28 that gave an oxide, another nitride or nothing, it wrongly grew the conductor in 11 (4 with that crowding), and nothing in 14. With O₂ or O₃ as the only co-reactant, all 12 processes of Co, Cu, Ni and W really gave oxides, but it gave the metal in 7. It was off by a mean 122 K (23% of the absolute temperature; +89 K with its sign) in 11 lowest reported temperatures of growth, most of all on the nitrides, against 79 K for guessing their median. In 11 temperatures of decomposition, many only bounds and none on Cu or Ni, it was off by 264 K (51%; +264 K), or 135 K (26%; +84 K) with graphite, against 66 K. Those figures count as 650 °C the 2 that didn't grow below that, and the 7 that didn't decompose (1 with graphite)."], "members": [{"member": "CH3OH", "note": "None up to 923 K in rev-vdW-DF2, r²SCAN+rVV10, optB88-vdW and RPBE. As the precursor lands, a ligand already lets go of much of its hold on the metal, so its binding includes that, and its first barriers aren't those of the whole molecule. Whether a search finds such a form is partly chance, and can make similar precursors' binding differ by over 2 eV. The precursor's carbon has no sink in the model's main runs, so any that stays shuts the face, and limits the growth by assumption. A lack of deposition by the precursor alone, or a window's upper end, is therefore no sign that it's stable. In the other limit, if its carbon can also become graphite with no barrier, which may be too easy, the precursor alone first goes on depositing at 125 °C in rev-vdW-DF2. Only bare C atoms and chains become graphite, so any other fragments can jam the face, and delay that by over 100 K."}, {"member": "H2", "note": "None up to 923 K in rev-vdW-DF2, r²SCAN+rVV10, optB88-vdW and RPBE. As the precursor lands, a ligand already lets go of much of its hold on the metal, so its binding includes that, and its first barriers aren't those of the whole molecule. Whether a search finds such a form is partly chance, and can make similar precursors' binding differ by over 2 eV. The precursor's carbon has no sink in the model's main runs, so any that stays shuts the face, and limits the growth by assumption. A lack of deposition by the precursor alone, or a window's upper end, is therefore no sign that it's stable. In the other limit, if its carbon can also become graphite with no barrier, which may be too easy, the precursor alone first goes on depositing at 125 °C in rev-vdW-DF2. Only bare C atoms and chains become graphite, so any other fragments can jam the face, and delay that by over 100 K."}, {"member": "H2O", "note": "With shared crowding, none. The cycles already deposit from 448 K in rev-vdW-DF2 (solid MoO2), 473 K in r²SCAN+rVV10 (solid MoO2), 448 K in optB88-vdW (solid MoO2) and 498 K in RPBE (solid Mo2C), and only the favouring of that solid keeps this from counting. How much of it would form wasn't calculated. At 350 °C rev-vdW-DF2 favours solid C after MoH2Cp2, by 0.56 eV an atom; and MoO2 after H2O, by 0.62 eV an atom. The model keeps such atoms on top, for another dose to remove, so a real film may be less pure, or that solid. As the precursor lands, a ligand already lets go of much of its hold on the metal, so its binding includes that, and its first barriers aren't those of the whole molecule. Whether a search finds such a form is partly chance, and can make similar precursors' binding differ by over 2 eV. The precursor's carbon has no sink in the model's main runs, so any that stays shuts the face, and limits the growth by assumption. A lack of deposition by the precursor alone, or a window's upper end, is therefore no sign that it's stable. In the other limit, if its carbon can also become graphite with no barrier, which may be too easy, the precursor alone first goes on depositing at 125 °C in rev-vdW-DF2. Only bare C atoms and chains become graphite, so any other fragments can jam the face, and delay that by over 100 K. At 175 °C in rev-vdW-DF2 the cycles don't settle, but swing, and their mean is given. Such swings need the model's uniform layer, and may not be real. Near or below the simulated amounts of O*, DFT's layers rebuild the face or react, so their saturation is unsure, and a real face may go on reacting.", "rev-vdW-DF2": 573.0, "r²SCAN+rVV10": 623.0, "optB88-vdW": 598.0, "RPBE": 573.0}, {"member": "HCOOH", "note": "With shared crowding, none. The cycles already deposit from 523 K in rev-vdW-DF2 (solid MoC), 523 K in r²SCAN+rVV10 (solid MoC) and 448 K in optB88-vdW (solid C), and only the favouring of that solid keeps this from counting. How much of it would form wasn't calculated. As the precursor lands, a ligand already lets go of much of its hold on the metal, so its binding includes that, and its first barriers aren't those of the whole molecule. Whether a search finds such a form is partly chance, and can make similar precursors' binding differ by over 2 eV. The precursor's carbon has no sink in the model's main runs, so any that stays shuts the face, and limits the growth by assumption. A lack of deposition by the precursor alone, or a window's upper end, is therefore no sign that it's stable. In the other limit, if its carbon can also become graphite with no barrier, which may be too easy, the precursor alone first goes on depositing at 125 °C in rev-vdW-DF2. Only bare C atoms and chains become graphite, so any other fragments can jam the face, and delay that by over 100 K. At 250 °C in rev-vdW-DF2; 150 °C in optB88-vdW the cycles don't settle, but swing, and their mean is given. Such swings need the model's uniform layer, and may not be real. Near or below the simulated amounts of O*, DFT's layers rebuild the face or react, so their saturation is unsure, and a real face may go on reacting.", "rev-vdW-DF2": 823.0, "r²SCAN+rVV10": 823.0, "optB88-vdW": 873.0, "RPBE": 673.0}, {"member": "N2H4", "note": "None up to 923 K in rev-vdW-DF2, r²SCAN+rVV10, optB88-vdW and RPBE. The cycles already deposit from 898 K in RPBE (solid Mo2C), and only the favouring of that solid keeps this from counting. How much of it would form wasn't calculated. As the precursor lands, a ligand already lets go of much of its hold on the metal, so its binding includes that, and its first barriers aren't those of the whole molecule. Whether a search finds such a form is partly chance, and can make similar precursors' binding differ by over 2 eV. The precursor's carbon has no sink in the model's main runs, so any that stays shuts the face, and limits the growth by assumption. A lack of deposition by the precursor alone, or a window's upper end, is therefore no sign that it's stable. In the other limit, if its carbon can also become graphite with no barrier, which may be too easy, the precursor alone first goes on depositing at 125 °C in rev-vdW-DF2. Only bare C atoms and chains become graphite, so any other fragments can jam the face, and delay that by over 100 K. Near or below the simulated amounts of N*, DFT's layers rebuild the face or react, so their saturation is unsure, and a real face may go on reacting."}, {"member": "NH3", "note": "None up to 923 K in rev-vdW-DF2, r²SCAN+rVV10, optB88-vdW and RPBE. As the precursor lands, a ligand already lets go of much of its hold on the metal, so its binding includes that, and its first barriers aren't those of the whole molecule. Whether a search finds such a form is partly chance, and can make similar precursors' binding differ by over 2 eV. The precursor's carbon has no sink in the model's main runs, so any that stays shuts the face, and limits the growth by assumption. A lack of deposition by the precursor alone, or a window's upper end, is therefore no sign that it's stable. In the other limit, if its carbon can also become graphite with no barrier, which may be too easy, the precursor alone first goes on depositing at 125 °C in rev-vdW-DF2. Only bare C atoms and chains become graphite, so any other fragments can jam the face, and delay that by over 100 K. Near or below the simulated amounts of N*, DFT's layers rebuild the face or react, so their saturation is unsure, and a real face may go on reacting."}, {"member": "O2", "note": "None up to 923 K in RPBE. With shared crowding, none. The cycles already deposit from 548 K in r²SCAN+rVV10 (solid MoO2) and 548 K in optB88-vdW (solid MoO2), and only the favouring of that solid keeps this from counting. How much of it would form wasn't calculated. At 350 °C rev-vdW-DF2 favours solid C after MoH2Cp2, by 0.59 eV an atom; and MoO2 after O2, by 1.55 eV an atom. The model keeps such atoms on top, for another dose to remove, so a real film may be less pure, or that solid. With O2 or O3 alone, all 12 checked published processes of Co, Cu, Ni and W gave oxides, which can't grow in these cycles, so the growth of metallic Mo is probably false. As the precursor lands, a ligand already lets go of much of its hold on the metal, so its binding includes that, and its first barriers aren't those of the whole molecule. Whether a search finds such a form is partly chance, and can make similar precursors' binding differ by over 2 eV. The precursor's carbon has no sink in the model's main runs, so any that stays shuts the face, and limits the growth by assumption. A lack of deposition by the precursor alone, or a window's upper end, is therefore no sign that it's stable. In the other limit, if its carbon can also become graphite with no barrier, which may be too easy, the precursor alone first goes on depositing at 125 °C in rev-vdW-DF2. Only bare C atoms and chains become graphite, so any other fragments can jam the face, and delay that by over 100 K. MoO3 leaves as fast as its vapour pressure in the model allows at 625 to 650 °C in rev-vdW-DF2; 350 to 375 °C in RPBE. That rate is an upper bound, and the pressure can be several powers of ten off, so any etching, onset or end of growth there is unsure. Up to 400 °C the film is etched as MoO3 in only some functionals (350 to 400 °C in RPBE), so that may be their error. At 350 °C that gas's vapour pressure is about 1e-16 Pa in rev-vdW-DF2, 1e-20 Pa in r²SCAN+rVV10, 1e-17 Pa in optB88-vdW and 1e-5 Pa in RPBE. Near or below the simulated amounts of O*, DFT's layers rebuild the face or react, so their saturation is unsure, and a real face may go on reacting.", "rev-vdW-DF2": 573.0, "r²SCAN+rVV10": 623.0, "optB88-vdW": 598.0}, {"member": "O2 and then H2", "note": "With shared crowding, 898 K. The cycles already deposit from 548 K in rev-vdW-DF2 (solid MoO2), 548 K in r²SCAN+rVV10 (solid MoO2) and 548 K in optB88-vdW (solid MoO2), and only the favouring of that solid keeps this from counting. How much of it would form wasn't calculated. At 350 °C rev-vdW-DF2 favours solid C after MoH2Cp2, by 1.21 eV an atom; and MoO2 after O2, by 1.55 eV an atom. The model keeps such atoms on top, for another dose to remove, so a real film may be less pure, or that solid. As the precursor lands, a ligand already lets go of much of its hold on the metal, so its binding includes that, and its first barriers aren't those of the whole molecule. Whether a search finds such a form is partly chance, and can make similar precursors' binding differ by over 2 eV. The precursor's carbon has no sink in the model's main runs, so any that stays shuts the face, and limits the growth by assumption. A lack of deposition by the precursor alone, or a window's upper end, is therefore no sign that it's stable. In the other limit, if its carbon can also become graphite with no barrier, which may be too easy, the precursor alone first goes on depositing at 125 °C in rev-vdW-DF2. Only bare C atoms and chains become graphite, so any other fragments can jam the face, and delay that by over 100 K. MoO3 leaves as fast as its vapour pressure in the model allows at 625 to 650 °C in rev-vdW-DF2; 300 to 375 °C in RPBE. That rate is an upper bound, and the pressure can be several powers of ten off, so any etching, onset or end of growth there is unsure. At 325 °C in RPBE the cycles don't settle, but swing, and their mean is given. Such swings need the model's uniform layer, and may not be real. Up to 400 °C the film is etched as MoO3 in only some functionals (350 to 400 °C in RPBE), so that may be their error. At 350 °C that gas's vapour pressure is about 1e-16 Pa in rev-vdW-DF2, 1e-20 Pa in r²SCAN+rVV10, 1e-17 Pa in optB88-vdW and 1e-5 Pa in RPBE. Near or below the simulated amounts of O*, DFT's layers rebuild the face or react, so their saturation is unsure, and a real face may go on reacting.", "rev-vdW-DF2": 573.0, "r²SCAN+rVV10": 623.0, "optB88-vdW": 598.0, "RPBE": 598.0}, {"member": "O3", "note": "None up to 923 K in RPBE. With shared crowding, none. The cycles already deposit from 548 K in r²SCAN+rVV10 (solid MoO2) and 548 K in optB88-vdW (solid MoO2), and only the favouring of that solid keeps this from counting. How much of it would form wasn't calculated. At 350 °C rev-vdW-DF2 favours solid C after MoH2Cp2, by 0.59 eV an atom; and MoO2 after O3, by 1.56 eV an atom. The model keeps such atoms on top, for another dose to remove, so a real film may be less pure, or that solid. With O2 or O3 alone, all 12 checked published processes of Co, Cu, Ni and W gave oxides, which can't grow in these cycles, so the growth of metallic Mo is probably false. As the precursor lands, a ligand already lets go of much of its hold on the metal, so its binding includes that, and its first barriers aren't those of the whole molecule. Whether a search finds such a form is partly chance, and can make similar precursors' binding differ by over 2 eV. The precursor's carbon has no sink in the model's main runs, so any that stays shuts the face, and limits the growth by assumption. A lack of deposition by the precursor alone, or a window's upper end, is therefore no sign that it's stable. In the other limit, if its carbon can also become graphite with no barrier, which may be too easy, the precursor alone first goes on depositing at 125 °C in rev-vdW-DF2. Only bare C atoms and chains become graphite, so any other fragments can jam the face, and delay that by over 100 K. MoO3 leaves as fast as its vapour pressure in the model allows at 625 to 650 °C in rev-vdW-DF2; 350 to 375 °C in RPBE. That rate is an upper bound, and the pressure can be several powers of ten off, so any etching, onset or end of growth there is unsure. Up to 400 °C the film is etched as MoO3 in only some functionals (350 to 400 °C in RPBE), so that may be their error. At 350 °C that gas's vapour pressure is about 1e-16 Pa in rev-vdW-DF2, 1e-20 Pa in r²SCAN+rVV10, 1e-17 Pa in optB88-vdW and 1e-5 Pa in RPBE. Near or below the simulated amounts of O*, DFT's layers rebuild the face or react, so their saturation is unsure, and a real face may go on reacting.", "rev-vdW-DF2": 573.0, "r²SCAN+rVV10": 623.0, "optB88-vdW": 598.0}, {"member": "O3 and then H2", "note": "With shared crowding, 898 K. The cycles already deposit from 548 K in rev-vdW-DF2 (solid MoO2), 548 K in r²SCAN+rVV10 (solid MoO2) and 548 K in optB88-vdW (solid MoO2), and only the favouring of that solid keeps this from counting. How much of it would form wasn't calculated. At 350 °C rev-vdW-DF2 favours solid C after MoH2Cp2, by 1.21 eV an atom; and MoO2 after O3, by 1.56 eV an atom. The model keeps such atoms on top, for another dose to remove, so a real film may be less pure, or that solid. As the precursor lands, a ligand already lets go of much of its hold on the metal, so its binding includes that, and its first barriers aren't those of the whole molecule. Whether a search finds such a form is partly chance, and can make similar precursors' binding differ by over 2 eV. The precursor's carbon has no sink in the model's main runs, so any that stays shuts the face, and limits the growth by assumption. A lack of deposition by the precursor alone, or a window's upper end, is therefore no sign that it's stable. In the other limit, if its carbon can also become graphite with no barrier, which may be too easy, the precursor alone first goes on depositing at 125 °C in rev-vdW-DF2. Only bare C atoms and chains become graphite, so any other fragments can jam the face, and delay that by over 100 K. MoO3 leaves as fast as its vapour pressure in the model allows at 625 to 650 °C in rev-vdW-DF2; 300 to 375 °C in RPBE. That rate is an upper bound, and the pressure can be several powers of ten off, so any etching, onset or end of growth there is unsure. At 325 °C in RPBE the cycles don't settle, but swing, and their mean is given. Such swings need the model's uniform layer, and may not be real. Up to 400 °C the film is etched as MoO3 in only some functionals (350 to 400 °C in RPBE), so that may be their error. At 350 °C that gas's vapour pressure is about 1e-16 Pa in rev-vdW-DF2, 1e-20 Pa in r²SCAN+rVV10, 1e-17 Pa in optB88-vdW and 1e-5 Pa in RPBE. Near or below the simulated amounts of O*, DFT's layers rebuild the face or react, so their saturation is unsure, and a real face may go on reacting.", "rev-vdW-DF2": 573.0, "r²SCAN+rVV10": 623.0, "optB88-vdW": 598.0, "RPBE": 598.0}], "agreement": {"margin": 25.0, "all methods but RPBE": {"on_each_member's_sign": {"agree": 6, "disagree": 0}, "on_each_pair's_order": {"agree": 5, "disagree": 0, "too_close_to_tell": 10}}, "all methods": {"on_each_member's_sign": {"agree": 6, "disagree": 0}, "on_each_pair's_order": {"agree": 5, "disagree": 0, "too_close_to_tell": 10}}, "r²SCAN+rVV10 against rev-vdW-DF2": {"on_each_member's_sign": {"agree": 6, "disagree": 0}, "on_each_pair's_order": {"agree": 5, "disagree": 0, "too_close_to_tell": 10}, "mean_difference": 41.7, "mean_absolute_difference_as_percent_of_the_mean_size": 6.8, "mean_absolute_difference_in_changes_between_members_as_percent_of_their_mean_size": 20.0}, "optB88-vdW against rev-vdW-DF2": {"on_each_member's_sign": {"agree": 6, "disagree": 0}, "on_each_pair's_order": {"agree": 5, "disagree": 0, "too_close_to_tell": 10}, "mean_difference": 29.2, "mean_absolute_difference_as_percent_of_the_mean_size": 4.7, "mean_absolute_difference_in_changes_between_members_as_percent_of_their_mean_size": 10.0}, "RPBE against rev-vdW-DF2": {"on_each_member's_sign": {"agree": 4, "disagree": 0}, "on_each_pair's_order": {"agree": 3, "disagree": 0, "too_close_to_tell": 3}, "mean_difference": -25.0, "mean_absolute_difference_as_percent_of_the_mean_size": 7.9, "mean_absolute_difference_in_changes_between_members_as_percent_of_their_mean_size": 73.3}}}, {"quantity": "the width of the film's window of self-limited growth up to 400 °C, in K (25 for each temperature in it)", "methods_and_checks": ["Our own mean-field simulations of thermal ALD on one face of the film, every 25 °C from 50 to 650 °C, with rate constants from plane-wave DFT: rev-vdW-DF2's structures and vibrations, and each functional's single points. Doses are 10 Pa of the precursor for 2 s and 100 Pa of each co-reactant for 10 s. optB88-vdW is close kin to rev-vdW-DF2, and RPBE has no dispersion, which can give a molecule a false barrier to landing. The model has only the film's own surface and buries free carbon only where a quantity says so, so it can miss the decomposition that ends a real window. It assumes that by-products never return, so that an uphill cycle can run, that a dose of Si or B limits itself, and that just one layer of a compound film can react in a cycle, and mixes freely. It also assumes that H and a co-reactant's own species don't crowd the precursor's, though in DFT's layers they do. Many windows rest on that, so a note gives rev-vdW-DF2's value with shared crowding where it differs. Each cycle has its own list of steps, whose choice can change a carbon-bearing precursor's growth hundreds of times, and decide whether there is any. A full layer can jam, since a step's products need their whole size in it, which can give a false lack of growth. Growth can be very sensitive to those sizes: making one residue 7% smaller cut one cycle's a hundredfold, and giving fragments that differ only in H their own sizes, in place of one, moved some onsets by over 200 K, in several functionals alike. Growth counts as the film's where it's near its composition, the precursor doesn't go on depositing with its residues, and no one foreign solid stays favoured, with over one atom a nm² of its foreign elements on the face, through all the doses (in unlimited growth, the precursor's) of the last cycle, or of most of the last ones where they swing. One usually is after some dose, so a real film may be impure. Growth doesn't count as self-limited where a longer dose of the precursor, or of a co-reactant with Al or Zn, was found to raise the deposit steeply, to several layers. All four functionals put every checked deposition from a halide, a carbonyl or RuO4 too far uphill, by about half of its enthalpy's mean size, so a lack of growth, or etching, may be false even where they agree. This model missed our pass mark against published processes (70% of each outcome right, and temperatures within 50 K, better than guessing their median and 75% in order). So did an earlier version, whose cases guided its changes. It ran at its own doses, on flat faces, and is fitted to no case, but wasn't built blind to any. Growth counted, self-limited or not, at any temperature that the paper tried, unless one foreign solid stayed favoured. The figures are rev-vdW-DF2's. Its new cases are too few for a pass. Of 6 processes that grew the metal, it grew it in 3, but all of those are just old cases with one more dose. In 6 that grew an oxide or a nitride, it grew no metal, but nothing else either. For 7 precursors, its temperatures of decomposition were a mean 219 K from the published ones (42% of the absolute temperature; +162 K with its sign), or 120 K (23%; +40 K) if their carbon can become graphite, against 85 K for guessing their median. Many of the published ones are only upper bounds, and one is disputed. On the old cases, which are no test of the changes, it grew the metal in 19 of the 24 that did (RPBE in 4, and rev-vdW-DF2 in 2 if every adsorbate crowds every other), and wrongly in 3 of the 11 that didn't. It was off by 78 K (16%; +58 K) in 18 lowest reported temperatures of growth, against 47 K for guessing, and by 267 K (50%; +255 K) in 8 of decomposition, or 126 K (24%; +37 K) with graphite, against 86 K. Temperatures outside 50 to 650 °C count as those ends, and without graphite 9 of the 15 precursors didn't decompose below 650 °C. Most of the processes that grew the metal burn the ligands of Ru, Rh or Ir, and none confirms the model's growth from a chloride, or of a silicide or an aluminide. The model also missed our pass mark on published processes for Co, Cu, Ni, Pt, W and four nitrides, with no silicide or aluminide among them. They were listed beforehand, but the model was then changed after runs on closely related cycles, and a few weren't calculated. In rev-vdW-DF2 it grew the metal in 13 of 15 that did (7 if every adsorbate crowds every other, and 4 in RPBE), though two of those were only a Cu precursor's own decomposition. The count stayed at 13 until more of nitrogen's steps were added, which made it 14, but that came after these results had been seen, so the gain is no test. It grew the metal in just 2 of 12 more that had been set aside as poorer tests. It grew a conducting nitride in 2 of 10 that did, and only from 450 °C. Of 28 that gave an oxide, another nitride or nothing, it wrongly grew the conductor in 11 (4 with that crowding), and nothing in 14. With O₂ or O₃ as the only co-reactant, all 12 processes of Co, Cu, Ni and W really gave oxides, but it gave the metal in 7. It was off by a mean 122 K (23% of the absolute temperature; +89 K with its sign) in 11 lowest reported temperatures of growth, most of all on the nitrides, against 79 K for guessing their median. In 11 temperatures of decomposition, many only bounds and none on Cu or Ni, it was off by 264 K (51%; +264 K), or 135 K (26%; +84 K) with graphite, against 66 K. Those figures count as 650 °C the 2 that didn't grow below that, and the 7 that didn't decompose (1 with graphite)."], "members": [{"member": "CH3OH", "note": "As the precursor lands, a ligand already lets go of much of its hold on the metal, so its binding includes that, and its first barriers aren't those of the whole molecule. Whether a search finds such a form is partly chance, and can make similar precursors' binding differ by over 2 eV. The precursor's carbon has no sink in the model's main runs, so any that stays shuts the face, and limits the growth by assumption. A lack of deposition by the precursor alone, or a window's upper end, is therefore no sign that it's stable. In the other limit, if its carbon can also become graphite with no barrier, which may be too easy, the precursor alone first goes on depositing at 125 °C in rev-vdW-DF2. Only bare C atoms and chains become graphite, so any other fragments can jam the face, and delay that by over 100 K.", "rev-vdW-DF2": 0.0, "r²SCAN+rVV10": 0.0, "optB88-vdW": 0.0, "RPBE": 0.0}, {"member": "H2", "note": "As the precursor lands, a ligand already lets go of much of its hold on the metal, so its binding includes that, and its first barriers aren't those of the whole molecule. Whether a search finds such a form is partly chance, and can make similar precursors' binding differ by over 2 eV. The precursor's carbon has no sink in the model's main runs, so any that stays shuts the face, and limits the growth by assumption. A lack of deposition by the precursor alone, or a window's upper end, is therefore no sign that it's stable. In the other limit, if its carbon can also become graphite with no barrier, which may be too easy, the precursor alone first goes on depositing at 125 °C in rev-vdW-DF2. Only bare C atoms and chains become graphite, so any other fragments can jam the face, and delay that by over 100 K.", "rev-vdW-DF2": 0.0, "r²SCAN+rVV10": 0.0, "optB88-vdW": 0.0, "RPBE": 0.0}, {"member": "H2O", "note": "With shared crowding, 0 K. The precursor's own deposition leaves 0 K of rev-vdW-DF2's window if its carbon can also become graphite with no barrier. At 350 °C rev-vdW-DF2 favours solid C after MoH2Cp2, by 0.56 eV an atom; and MoO2 after H2O, by 0.62 eV an atom. The model keeps such atoms on top, for another dose to remove, so a real film may be less pure, or that solid. As the precursor lands, a ligand already lets go of much of its hold on the metal, so its binding includes that, and its first barriers aren't those of the whole molecule. Whether a search finds such a form is partly chance, and can make similar precursors' binding differ by over 2 eV. The precursor's carbon has no sink in the model's main runs, so any that stays shuts the face, and limits the growth by assumption. A lack of deposition by the precursor alone, or a window's upper end, is therefore no sign that it's stable. In the other limit, if its carbon can also become graphite with no barrier, which may be too easy, the precursor alone first goes on depositing at 125 °C in rev-vdW-DF2. Only bare C atoms and chains become graphite, so any other fragments can jam the face, and delay that by over 100 K. At 175 °C in rev-vdW-DF2 the cycles don't settle, but swing, and their mean is given. Such swings need the model's uniform layer, and may not be real. Near or below the simulated amounts of O*, DFT's layers rebuild the face or react, so their saturation is unsure, and a real face may go on reacting.", "rev-vdW-DF2": 125.0, "r²SCAN+rVV10": 75.0, "optB88-vdW": 100.0, "RPBE": 125.0}, {"member": "HCOOH", "note": "As the precursor lands, a ligand already lets go of much of its hold on the metal, so its binding includes that, and its first barriers aren't those of the whole molecule. Whether a search finds such a form is partly chance, and can make similar precursors' binding differ by over 2 eV. The precursor's carbon has no sink in the model's main runs, so any that stays shuts the face, and limits the growth by assumption. A lack of deposition by the precursor alone, or a window's upper end, is therefore no sign that it's stable. In the other limit, if its carbon can also become graphite with no barrier, which may be too easy, the precursor alone first goes on depositing at 125 °C in rev-vdW-DF2. Only bare C atoms and chains become graphite, so any other fragments can jam the face, and delay that by over 100 K. At 250 °C in rev-vdW-DF2; 150 °C in optB88-vdW the cycles don't settle, but swing, and their mean is given. Such swings need the model's uniform layer, and may not be real. Near or below the simulated amounts of O*, DFT's layers rebuild the face or react, so their saturation is unsure, and a real face may go on reacting.", "rev-vdW-DF2": 0.0, "r²SCAN+rVV10": 0.0, "optB88-vdW": 0.0, "RPBE": 25.0}, {"member": "N2H4", "note": "As the precursor lands, a ligand already lets go of much of its hold on the metal, so its binding includes that, and its first barriers aren't those of the whole molecule. Whether a search finds such a form is partly chance, and can make similar precursors' binding differ by over 2 eV. The precursor's carbon has no sink in the model's main runs, so any that stays shuts the face, and limits the growth by assumption. A lack of deposition by the precursor alone, or a window's upper end, is therefore no sign that it's stable. In the other limit, if its carbon can also become graphite with no barrier, which may be too easy, the precursor alone first goes on depositing at 125 °C in rev-vdW-DF2. Only bare C atoms and chains become graphite, so any other fragments can jam the face, and delay that by over 100 K. Near or below the simulated amounts of N*, DFT's layers rebuild the face or react, so their saturation is unsure, and a real face may go on reacting.", "rev-vdW-DF2": 0.0, "r²SCAN+rVV10": 0.0, "optB88-vdW": 0.0, "RPBE": 0.0}, {"member": "NH3", "note": "As the precursor lands, a ligand already lets go of much of its hold on the metal, so its binding includes that, and its first barriers aren't those of the whole molecule. Whether a search finds such a form is partly chance, and can make similar precursors' binding differ by over 2 eV. The precursor's carbon has no sink in the model's main runs, so any that stays shuts the face, and limits the growth by assumption. A lack of deposition by the precursor alone, or a window's upper end, is therefore no sign that it's stable. In the other limit, if its carbon can also become graphite with no barrier, which may be too easy, the precursor alone first goes on depositing at 125 °C in rev-vdW-DF2. Only bare C atoms and chains become graphite, so any other fragments can jam the face, and delay that by over 100 K. Near or below the simulated amounts of N*, DFT's layers rebuild the face or react, so their saturation is unsure, and a real face may go on reacting.", "rev-vdW-DF2": 0.0, "r²SCAN+rVV10": 0.0, "optB88-vdW": 0.0, "RPBE": 0.0}, {"member": "O2", "note": "With shared crowding, 0 K. The precursor's own deposition leaves 0 K of rev-vdW-DF2's window if its carbon can also become graphite with no barrier. At 350 °C rev-vdW-DF2 favours solid C after MoH2Cp2, by 0.59 eV an atom; and MoO2 after O2, by 1.55 eV an atom. The model keeps such atoms on top, for another dose to remove, so a real film may be less pure, or that solid. With O2 or O3 alone, all 12 checked published processes of Co, Cu, Ni and W gave oxides, which can't grow in these cycles, so the growth of metallic Mo is probably false. As the precursor lands, a ligand already lets go of much of its hold on the metal, so its binding includes that, and its first barriers aren't those of the whole molecule. Whether a search finds such a form is partly chance, and can make similar precursors' binding differ by over 2 eV. The precursor's carbon has no sink in the model's main runs, so any that stays shuts the face, and limits the growth by assumption. A lack of deposition by the precursor alone, or a window's upper end, is therefore no sign that it's stable. In the other limit, if its carbon can also become graphite with no barrier, which may be too easy, the precursor alone first goes on depositing at 125 °C in rev-vdW-DF2. Only bare C atoms and chains become graphite, so any other fragments can jam the face, and delay that by over 100 K. MoO3 leaves as fast as its vapour pressure in the model allows at 625 to 650 °C in rev-vdW-DF2; 350 to 375 °C in RPBE. That rate is an upper bound, and the pressure can be several powers of ten off, so any etching, onset or end of growth there is unsure. Up to 400 °C the film is etched as MoO3 in only some functionals (350 to 400 °C in RPBE), so that may be their error. At 350 °C that gas's vapour pressure is about 1e-16 Pa in rev-vdW-DF2, 1e-20 Pa in r²SCAN+rVV10, 1e-17 Pa in optB88-vdW and 1e-5 Pa in RPBE. Near or below the simulated amounts of O*, DFT's layers rebuild the face or react, so their saturation is unsure, and a real face may go on reacting.", "rev-vdW-DF2": 125.0, "r²SCAN+rVV10": 75.0, "optB88-vdW": 100.0, "RPBE": 0.0}, {"member": "O2 and then H2", "note": "With shared crowding, 0 K. The precursor's own deposition leaves 0 K of rev-vdW-DF2's window if its carbon can also become graphite with no barrier. At 350 °C rev-vdW-DF2 favours solid C after MoH2Cp2, by 1.21 eV an atom; and MoO2 after O2, by 1.55 eV an atom. The model keeps such atoms on top, for another dose to remove, so a real film may be less pure, or that solid. As the precursor lands, a ligand already lets go of much of its hold on the metal, so its binding includes that, and its first barriers aren't those of the whole molecule. Whether a search finds such a form is partly chance, and can make similar precursors' binding differ by over 2 eV. The precursor's carbon has no sink in the model's main runs, so any that stays shuts the face, and limits the growth by assumption. A lack of deposition by the precursor alone, or a window's upper end, is therefore no sign that it's stable. In the other limit, if its carbon can also become graphite with no barrier, which may be too easy, the precursor alone first goes on depositing at 125 °C in rev-vdW-DF2. Only bare C atoms and chains become graphite, so any other fragments can jam the face, and delay that by over 100 K. MoO3 leaves as fast as its vapour pressure in the model allows at 625 to 650 °C in rev-vdW-DF2; 300 to 375 °C in RPBE. That rate is an upper bound, and the pressure can be several powers of ten off, so any etching, onset or end of growth there is unsure. At 325 °C in RPBE the cycles don't settle, but swing, and their mean is given. Such swings need the model's uniform layer, and may not be real. Up to 400 °C the film is etched as MoO3 in only some functionals (350 to 400 °C in RPBE), so that may be their error. At 350 °C that gas's vapour pressure is about 1e-16 Pa in rev-vdW-DF2, 1e-20 Pa in r²SCAN+rVV10, 1e-17 Pa in optB88-vdW and 1e-5 Pa in RPBE. Near or below the simulated amounts of O*, DFT's layers rebuild the face or react, so their saturation is unsure, and a real face may go on reacting.", "rev-vdW-DF2": 125.0, "r²SCAN+rVV10": 75.0, "optB88-vdW": 100.0, "RPBE": 25.0}, {"member": "O3", "note": "With shared crowding, 0 K. The precursor's own deposition leaves 0 K of rev-vdW-DF2's window if its carbon can also become graphite with no barrier. At 350 °C rev-vdW-DF2 favours solid C after MoH2Cp2, by 0.59 eV an atom; and MoO2 after O3, by 1.56 eV an atom. The model keeps such atoms on top, for another dose to remove, so a real film may be less pure, or that solid. With O2 or O3 alone, all 12 checked published processes of Co, Cu, Ni and W gave oxides, which can't grow in these cycles, so the growth of metallic Mo is probably false. As the precursor lands, a ligand already lets go of much of its hold on the metal, so its binding includes that, and its first barriers aren't those of the whole molecule. Whether a search finds such a form is partly chance, and can make similar precursors' binding differ by over 2 eV. The precursor's carbon has no sink in the model's main runs, so any that stays shuts the face, and limits the growth by assumption. A lack of deposition by the precursor alone, or a window's upper end, is therefore no sign that it's stable. In the other limit, if its carbon can also become graphite with no barrier, which may be too easy, the precursor alone first goes on depositing at 125 °C in rev-vdW-DF2. Only bare C atoms and chains become graphite, so any other fragments can jam the face, and delay that by over 100 K. MoO3 leaves as fast as its vapour pressure in the model allows at 625 to 650 °C in rev-vdW-DF2; 350 to 375 °C in RPBE. That rate is an upper bound, and the pressure can be several powers of ten off, so any etching, onset or end of growth there is unsure. Up to 400 °C the film is etched as MoO3 in only some functionals (350 to 400 °C in RPBE), so that may be their error. At 350 °C that gas's vapour pressure is about 1e-16 Pa in rev-vdW-DF2, 1e-20 Pa in r²SCAN+rVV10, 1e-17 Pa in optB88-vdW and 1e-5 Pa in RPBE. Near or below the simulated amounts of O*, DFT's layers rebuild the face or react, so their saturation is unsure, and a real face may go on reacting.", "rev-vdW-DF2": 125.0, "r²SCAN+rVV10": 75.0, "optB88-vdW": 100.0, "RPBE": 0.0}, {"member": "O3 and then H2", "note": "With shared crowding, 0 K. The precursor's own deposition leaves 0 K of rev-vdW-DF2's window if its carbon can also become graphite with no barrier. At 350 °C rev-vdW-DF2 favours solid C after MoH2Cp2, by 1.21 eV an atom; and MoO2 after O3, by 1.56 eV an atom. The model keeps such atoms on top, for another dose to remove, so a real film may be less pure, or that solid. As the precursor lands, a ligand already lets go of much of its hold on the metal, so its binding includes that, and its first barriers aren't those of the whole molecule. Whether a search finds such a form is partly chance, and can make similar precursors' binding differ by over 2 eV. The precursor's carbon has no sink in the model's main runs, so any that stays shuts the face, and limits the growth by assumption. A lack of deposition by the precursor alone, or a window's upper end, is therefore no sign that it's stable. In the other limit, if its carbon can also become graphite with no barrier, which may be too easy, the precursor alone first goes on depositing at 125 °C in rev-vdW-DF2. Only bare C atoms and chains become graphite, so any other fragments can jam the face, and delay that by over 100 K. MoO3 leaves as fast as its vapour pressure in the model allows at 625 to 650 °C in rev-vdW-DF2; 300 to 375 °C in RPBE. That rate is an upper bound, and the pressure can be several powers of ten off, so any etching, onset or end of growth there is unsure. At 325 °C in RPBE the cycles don't settle, but swing, and their mean is given. Such swings need the model's uniform layer, and may not be real. Up to 400 °C the film is etched as MoO3 in only some functionals (350 to 400 °C in RPBE), so that may be their error. At 350 °C that gas's vapour pressure is about 1e-16 Pa in rev-vdW-DF2, 1e-20 Pa in r²SCAN+rVV10, 1e-17 Pa in optB88-vdW and 1e-5 Pa in RPBE. Near or below the simulated amounts of O*, DFT's layers rebuild the face or react, so their saturation is unsure, and a real face may go on reacting.", "rev-vdW-DF2": 125.0, "r²SCAN+rVV10": 75.0, "optB88-vdW": 100.0, "RPBE": 25.0}], "agreement": {"margin": 25.0, "all methods but RPBE": {"on_each_member's_sign": {"agree": 5, "disagree": 0, "too_close_to_tell": 5}, "on_each_pair's_order": {"agree": 25, "disagree": 0, "too_close_to_tell": 20}}, "all methods": {"on_each_member's_sign": {"agree": 1, "disagree": 0, "too_close_to_tell": 9}, "on_each_pair's_order": {"agree": 5, "disagree": 0, "too_close_to_tell": 40}}, "r²SCAN+rVV10 against rev-vdW-DF2": {"on_each_member's_sign": {"agree": 5, "disagree": 0, "too_close_to_tell": 5}, "on_each_pair's_order": {"agree": 25, "disagree": 0, "too_close_to_tell": 20}, "mean_difference": -25.0, "mean_absolute_difference_as_percent_of_the_mean_size": 40.0, "mean_absolute_difference_in_changes_between_members_as_percent_of_their_mean_size": 40.0}, "optB88-vdW against rev-vdW-DF2": {"on_each_member's_sign": {"agree": 5, "disagree": 0, "too_close_to_tell": 5}, "on_each_pair's_order": {"agree": 25, "disagree": 0, "too_close_to_tell": 20}, "mean_difference": -12.5, "mean_absolute_difference_as_percent_of_the_mean_size": 20.0, "mean_absolute_difference_in_changes_between_members_as_percent_of_their_mean_size": 20.0}, "RPBE against rev-vdW-DF2": {"on_each_member's_sign": {"agree": 1, "disagree": 0, "too_close_to_tell": 9}, "on_each_pair's_order": {"agree": 5, "disagree": 0, "too_close_to_tell": 40}, "mean_difference": -42.5, "mean_absolute_difference_as_percent_of_the_mean_size": 76.0, "mean_absolute_difference_in_changes_between_members_as_percent_of_their_mean_size": 96.8}}}]}